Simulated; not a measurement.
{"formula": "Ca5Ge2N6", "space_group": "C2/m", "property": "orbital make-up of the electronic states", "method": {"name": "r²SCAN, with Löwdin's projections of the states", "program": "our DFT code", "known_error": "In our tests on 61 crystals, our DFT code and VASP agreed within 0.05 eV on a centre and 1 point on a share nine times in ten, but another choice of orbitals often changes a share by 10 to 60% of itself, and typically moves a centre by 0.1 eV, or by 0.3 for an early metal's d and 0.7 for a metal's p."}, "notes": ["Our DFT code projects the states on free atoms' orbitals, made orthogonal by Löwdin's method, and our own script averages over energy, so counts and shares are approximate.", "A shell's centre is the mean energy of the middle 80% of its filled states, over all its element's atoms, and its marks are the means around their 10% and 90% points. Its count includes its share of the bonds, so a formally empty shell has one too.", "What a shell has below the lowest energy that is counted, as in the 2s bands of N, O and F, is left out, so its count can be short.", "Energies are from the valence-band top, and states are counted down to −12 eV, or −17 for Ge 4s. A shell may have gaps between its marks, so its centre is a mean and needn't be a level. Weight in a distant band can pull a mark far out, and the centre too.", "The shares of the highest filled and the lowest empty state are means over any states that are degenerate with them. Those within 0.3 eV can differ, since a flatter band nearby can outweigh that state.", "The empty d shell of Ca is projected on for the shares, and not for the counts.", "The d shell of Ca is wide enough to take in part of the neighbours' states, so its weight in the filled states can be too high.", "The remaining notes are on the crystal's structure and ground state.", "The gap in r²SCAN is typically 20 to 30% too narrow, by our tests."], "caution": "Some of these results are doubtful; see the notes after them.", "structure": {"cell": {"a": 6.337, "b": 10.25, "c": 12.065, "beta": 97.84}, "sites": [["Ca", "4g", 0, 0.1917, 0], ["Ca", "4h", 0, 0.2504, 0.5], ["Ca", "4i", 0.0896, 0, 0.7086], ["Ca", "8j", 0.0562, 0.3251, 0.7608], ["Ge", "4i", 0.3108, 0, 0.4323], ["Ge", "4i", 0.3424, 0, 0.9243], ["N", "4i", 0.3488, 0, 0.0826], ["N", "4i", 0.3923, 0, 0.5936], ["N", "8j", 0.1854, 0.1507, 0.3714], ["N", "8j", 0.2362, 0.1537, 0.86]], "relaxed_in": "r²SCAN", "starting_structure": "a guess, made by putting other elements into another crystal's structure, and relaxing or resizing it with learned potentials"}, "values": {"filled_shells": {"Ge 4s": {"electrons_per_atom": 1.0, "centre_eV": -10.0, "lower_mark_eV": -15.8, "upper_mark_eV": -5.4}, "Ge 4p": {"electrons_per_atom": 1.2, "centre_eV": -3.32, "lower_mark_eV": -4.2, "upper_mark_eV": -2.1}, "N 2p": {"electrons_per_atom": 4.6, "centre_eV": -1.61, "lower_mark_eV": -4.4, "upper_mark_eV": -0.4}}, "shares_within_0.3_eV_of_the_valence_band_top_percent": {"N 2p": 88, "Ca 3d": 8, "the rest": 3}, "shares_within_0.3_eV_of_the_conduction_band_bottom_percent": {"Ca 3d": 17, "N 2p": 11, "Ge 4s": 4, "Ge 4p": 1, "the rest": 68}, "shares_of_the_highest_filled_state_percent": {"N 2p": 92, "Ca 3d": 5, "the rest": 3}, "shares_of_the_lowest_empty_state_percent": {"Ca 3d": 14, "N 2p": 7, "Ge 4s": 4, "Ge 4p": 1, "the rest": 75}}, "ground_state": {"method": "r²SCAN", "program": "our DFT code", "energy_above_hull_meV_per_atom": 0, "magnetic_order": "none"}, "notes_on_the_results": {"notes": ["The rest of the states lies in shells that aren't named, such as most elements' outer s, or in no orbital, as between the atoms. At the conduction-band bottom it is so large that the named shells are a poor description. Most metals' empty p shells aren't projected on, so their neighbours' counts and shares take in part of that weight.", "The remaining notes are on the crystal's structure and ground state.", "Learned potentials relaxed some other structures of this formula and put them higher, and DFT didn't calculate them, so one may still be lower."]}, "run_times": {"this_property": ["Our DFT code, r²SCAN single point with density of states, 2 runs (26 atoms, 75 k-points, 605-point k-mesh for the density of states): 45 to 49 s each on 16 vCPUs (AMD EPYC).", "Of these, the runs added for the analysis of the shells (methods run: r²SCAN) used 12 vCPU-minutes.", "Of these, the runs added for the analysis of the band edges (methods run: r²SCAN) used 13 vCPU-minutes.", "A calculation may also rest on runs that weren't added for it."]}}